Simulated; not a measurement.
{"property": "local vibrational modes of a defect", "host": "monoclinic HfO₂", "formula": "HfO2", "defect": "Si on a site of Hf paired with Y on a site of Hf", "symbol": "Si_Hf–Y_Hf", "charge": "-1", "space_group_of_the_host": "P2_1/c", "series": ["Local modes of Si on a site of Hf paired with another defect, in monoclinic HfO₂", "Local modes of Si_Hf–Y_Hf in monoclinic HfO₂, by charge", "Local modes of Si_Hf–Y_Hf(-1) across hosts"], "method": "Every value is calculated by DFT, and not measured, in the plane-wave PAW program VASP 6.6.1, and is in the meta-GGA r²SCAN unless it's under another method's name. The cell has 96 sites, on the lattice of r²SCAN in our DFT code, with one mean-value k-point, a cutoff of 500 eV and the PAW files Hf_sv_GW, O_GW_new, Si and Y_sv. Its charge has a uniform background, and its forces no correction for that. Each run began with a rough one in PBEsol, from neutral atoms, whose mismatch in charge can set off a BRMIX warning there. The form and spin that it starts from were the lowest at this charge in HSE06, in a search of many sites, shapes and spins in our DFT code, on an earlier build, in which this charge is stable for some Fermi levels. That leaves out states whose carrier spreads into the host's bands. Such a search misses a lower form in about 4% of cases. r²SCAN relaxed that start, and moved the light atom (Si#1) by ±0.02 Å along three axes. The other force constants began as the perfect supercell's in r²SCAN, with guessed springs for new bonds. Those that a local mode needs were then calculated, by further moves along it, until at least 95% of it lay along calculated moves. That analysis is by our own code. To compare methods, the screened hybrid HSE06 and the GGAs PBEsol and RPBE were each set to relax the defect in that cell, and to move it there along the highest of those modes, up to three (only the highest of a degenerate set), allowing for a small change in their shape. As a check, r²SCAN did the same in a larger cell, of 144 sites. All keep that one lattice. Each method's own would change its values. There is no dispersion term, spin–orbit coupling, temperature or zero-point expansion of the lattice.", "lab_check": "For modes of heavier atoms, r²SCAN passed a check against 45 measured lines in semiconductors, with none in an oxide. It found no mode for one. Its harmonic values of the rest were 2.0% off on average and 9% at worst, and its changes between defects in one host were 8% off, with the right sign in 269 of the 270 that were over 3%. HSE06 was about 2% off, and PBEsol and RPBE 3 to 4% too low. Over both H and heavier atoms, 45 isotope shifts were 4.6% off. Most of the measured lines were read in abstracts, reviews and tables, and no mode in a gap of the host's bands was among them.", "known_error": "In 95 defects in oxides, nitrides and other crystals with wide gaps, a cell of about twice this size changed local modes by 0.5% on average and 2.6% at most, but for one that relaxed otherwise. A 2×2×2 k-mesh changed those of about 120 defects by 0.2% on average and 3% at most. Harder PAW files at 950 eV changed 115 defects' modes by 0.5% on average and 7% at most. Moving every atom changed three defects' by at most 0.2%. A mode near a band's edge can count as local in one cell and not in another, and one can be missed if it's weakly localised, above all in a gap, or if it lies mostly on a displaced neighbour. Under 1,000 cm⁻¹ HSE06's values, which come from its forces, are now and then rough. ", "definitions": "A local mode here lies outside the perfect crystal's phonon bands (over 1% above their top, or in a gap and 2.5% clear of them), and has at least 30% of its kinetic energy on the light atoms and their neighbours. The defect's other atoms may have modes of their own, which are given apart, and only where they were calculated and lie over 2% above the bands. The point group is that of the atoms within about 3 Å of the defect, to 0.05 Å. Modes that it makes degenerate are given as one, at their mean, since the cell's shape and its k-points can split them, and can lower the point group too. Wavenumbers are harmonic unless they're called anharmonic, and are for each element's commonest isotope. Whether a mode shows in infrared absorption or Raman scattering isn't calculated. A light atom's force constants and own wavenumbers are with every other atom held, along its three principal axes, and aren't lines of a spectrum. Its quartiles are those of the wavenumbers among which its kinetic energy along that axis is shared once all atoms move. Inside the host's bands these are rough, since they rest mostly on the perfect crystal's force constants, and are no sharp lines. A small v is a vacancy.", "notes": ["In the search r²SCAN preferred a somewhat different structure, so in r²SCAN this one may be metastable."], "structure_in_r²SCAN": {"shape": "One Y lies on a 7-fold site of Hf, with 7 O at 2.13 to 2.38 Å. One Si lies 0.76 Å from a 7-fold site of Hf, with 4 O at 1.63 to 1.71 Å. Those two atoms are 3.91 Å apart.", "point_group": "C1", "atoms_Å": {"Si#1": "0.000 0.000 0.000", "O#2": "-0.982 1.303 0.070", "O#3": "-0.627 -1.065 1.076", "O#4": "-0.496 -0.442 -1.525", "O#5": "1.594 -0.506 -0.338", "Y#6": "-2.351 3.013 0.849"}, "largest_force_left_eV/Å": 0.01}, "electrons_in_r²SCAN": {"net_spin_μB": 0, "least_gap_within_one_spin_at_the_k_point_eV": 4.76, "energies_of_other_net_spins_above_it_unrelaxed_eV": {"2 μB": 4.79}}, "top_of_the_host's_phonon_bands_in_r²SCAN": "820 cm⁻¹, from the force constants of a perfect cell of 144 sites. Those lack the long-range field of the longest longitudinal optical waves, which may lie higher, or in a gap. Without that field a gap among the optical bands can also close, and a mode in it then isn't listed.", "local_modes": [{"r²SCAN_wavenumber_cm⁻¹": 929, "degeneracy": 1, "lies": "13% above the host's phonon bands", "motion": "It mainly stretches O#2–Si#1.", "shares_of_its_kinetic_energy": {"O#2": 0.5, "Si#1": 0.36, "O#4": 0.04, "O#3": 0.04}, "moves_for_a_longest_of_1": {"Si#1": "0.35 -0.52 0.15", "O#2": "-0.54 0.83 0.14", "O#3": "0.09 0.18 -0.18", "O#4": "-0.04 -0.11 -0.25", "O#5": "-0.16 0.07 0.00"}, "changes_of_bonds_with_those_moves": {"Si#1–O#2": 1.61, "Si#1–O#3": -0.57, "Si#1–O#4": 0.38, "Si#1–O#5": -0.63}, "isotopes_in_r²SCAN": [{"change": "³⁰Si in place of ²⁸Si at Si#1", "wavenumber_cm⁻¹": 918, "shift_cm⁻¹": -11.0}, {"change": "¹⁸O in place of ¹⁶O at O#2", "wavenumber_cm⁻¹": 894, "shift_cm⁻¹": -34.7}], "by_method_cm⁻¹": {"r²SCAN": 929, "HSE06": 939, "PBEsol": 895, "RPBE": 898, "r²SCAN in the larger cell": 923}, "methods'_range_as_%_of_their_mean": 4.9}, {"r²SCAN_wavenumber_cm⁻¹": 908, "degeneracy": 1, "lies": "11% above the host's phonon bands", "motion": "It mainly stretches O#3–Si#1.", "shares_of_its_kinetic_energy": {"O#3": 0.58, "Si#1": 0.26, "O#2": 0.08}, "moves_for_a_longest_of_1": {"Si#1": "0.27 0.12 -0.41", "O#2": "-0.20 0.30 0.04", "O#3": "-0.37 -0.65 0.66", "O#4": "0.05 0.02 0.09", "O#5": "-0.07 0.01 0.02"}, "changes_of_bonds_with_those_moves": {"Si#1–O#2": 0.45, "Si#1–O#3": 1.45, "Si#1–O#4": -0.37, "Si#1–O#5": -0.37}, "isotopes_in_r²SCAN": [{"change": "³⁰Si in place of ²⁸Si at Si#1", "wavenumber_cm⁻¹": 901, "shift_cm⁻¹": -7.7}, {"change": "¹⁸O in place of ¹⁶O at O#3", "wavenumber_cm⁻¹": 881, "shift_cm⁻¹": -27.3}], "by_method_cm⁻¹": {"r²SCAN": 908, "HSE06": 919, "PBEsol": 870, "RPBE": 853, "r²SCAN in the larger cell": 906}, "methods'_range_as_%_of_their_mean": 7.5}, {"r²SCAN_wavenumber_cm⁻¹": 855, "degeneracy": 1, "lies": "4% above the host's phonon bands, but so near them that the longest longitudinal optical waves, which the cell lacks, may reach it", "motion": "It mainly stretches O#4–Si#1.", "shares_of_its_kinetic_energy": {"O#4": 0.59, "Si#1": 0.19, "O#3": 0.06, "O#5": 0.05}, "moves_for_a_longest_of_1": {"Si#1": "0.00 0.27 0.33", "O#2": "-0.02 0.04 0.03", "O#3": "-0.11 -0.22 0.19", "O#4": "-0.13 -0.44 -0.89", "O#5": "0.27 -0.12 -0.04"}, "changes_of_bonds_with_those_moves": {"Si#1–O#2": -0.18, "Si#1–O#3": 0.27, "Si#1–O#4": 1.34, "Si#1–O#5": 0.44}, "isotopes_in_r²SCAN": [{"change": "³⁰Si in place of ²⁸Si at Si#1", "wavenumber_cm⁻¹": 850, "shift_cm⁻¹": -5.5}, {"change": "¹⁸O in place of ¹⁶O at O#4", "no_value": "It then mixes with other modes, or no longer counts as local."}], "by_method_cm⁻¹": {"r²SCAN": 855, "HSE06": 869, "PBEsol": 822, "RPBE": 814, "r²SCAN in the larger cell": 855}, "methods'_range_as_%_of_their_mean": 6.6}], "light_atoms_in_r²SCAN": [{"atom": "Si#1", "neighbours_Å": {"O#2": 1.633, "O#3": 1.639, "O#4": 1.663, "O#5": 1.706}, "principal_axes": [{"axis": "0.66 -0.74 0.10", "force_constant_eV/Å²": 46.8, "own_wavenumber_cm⁻¹": 674, "quartiles_cm⁻¹": [400, 610, 930]}, {"axis": "0.32 0.16 -0.93", "force_constant_eV/Å²": 40.5, "own_wavenumber_cm⁻¹": 627, "quartiles_cm⁻¹": [330, 530, 910]}, {"axis": "-0.68 -0.65 -0.34", "force_constant_eV/Å²": 27.1, "own_wavenumber_cm⁻¹": 513, "quartiles_cm⁻¹": [250, 390, 710]}]}], "bonds_by_method_Å": {"mean from Si#1 to O#2, O#3 and O#4": {"r²SCAN": 1.645, "HSE06": 1.641, "PBEsol": 1.66, "RPBE": 1.666, "r²SCAN in the larger cell": 1.647}}, "host_crystal": {"primitive_cell_Å": ["5.1136 0.0000 -0.0068", "0.0000 5.1816 0.0000", "-0.8647 0.0000 5.2237"], "supercell_matrices": {"96 sites": [[0, 0, -2], [2, 0, 1], [-1, -2, 0]]}}, "run_times": ["r²SCAN relaxation, force constants and local modes, in VASP, in the small cell (96 atoms): 3,143 s on 16 vCPUs (AMD EPYC).", "HSE06 relaxation and displacements, in VASP, in the small cell (96 atoms): 5,764 s on 32 vCPUs (AMD EPYC).", "PBEsol relaxation and displacements, in VASP, in the small cell (96 atoms): 1,095 s on 16 vCPUs (AMD EPYC).", "RPBE relaxation and displacements, in VASP, in the small cell (96 atoms): 1,797 s on 16 vCPUs (AMD EPYC).", "r²SCAN relaxation and displacements, in VASP, in the main cell (144 atoms): 3,668 s on 32 vCPUs (AMD EPYC).", "r²SCAN single point at another spin, in VASP, in the small cell (96 atoms): 297 s on 32 vCPUs (AMD EPYC)."]}